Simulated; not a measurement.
{"property": "ideal tensile strength", "host": "Ge", "host_structure": "diamond-cubic", "load": "tension along [1 1 1]", "guest": "As on 1 of 16 Ge sites", "cell": "Ge15As", "series": ["The ideal strength of diamond-cubic Ge in tension along [1 1 1], with a guest on 1 of 16 Ge sites", "The ideal strength of diamond-cubic Ge in tension along [1 1 1], by its share of As on Ge sites"], "definition": "The crystal is stretched along [1 1 1], which is z, with its atoms and the other five stresses relaxed. The x axis is along [1 -1 0]. The guests form an ordered, neutral superlattice, whether or not so much would dissolve. Its planes of guests can set the peak, so a random solution's strength may be quite different. The ideal strength is the first peak of the true stress against the engineering strain, along a path that keeps the cell's periodicity and the symmetry that the load leaves. It is an upper bound for a crystal with no defects, and real ones usually fail far below it.", "method": "r²SCAN, PBEsol and RPBE each relaxed the crystal and followed its own path, in VASP 6.6.1 (a patched build), in a cell of 16 atoms with 216 k-points and Gaussian smearing of 0.1 eV. All values are from plane waves to 600 eV and the PAW datasets Ge_d_GW and As_d. Stresses were corrected for the basis's Pulay stress. An optimiser of ours relaxed whatever the load's symmetry leaves free, until what was left should change the stress by about 1% or 0.02 GPa, though a point, even the peak, can be some 6% high where the crystal is about to give way. The highest point was then nudged, within that symmetry, and relaxed again more tightly. A fall of under 2% or 0.1 GPa isn't counted as a peak. The peak is the highest calculated point, so its strain can be off by half a step, and its stress can be about 2% low. HSE06 is a single point at r²SCAN's peak, on 8 k-points. Its stress is the slope of its energy along that path, with r²SCAN's change to the finer mesh added, so it only estimates its own peak. The runs had no spin, and at the highest stress a start from parallel moments found no lower state. With no load, the cell was also relaxed from a shake, which found nothing over 0.015 eV lower. It was then relaxed with each unlike bond of the guest pulled open by 1 Å, which found nothing over 0.01 eV lower. The pure host's path, on its own usual k-mesh, was tested near its highest stress, and further back if it was unstable there. The test took the phonons by finite displacements (Phonopy), at the 16 wavevectors of a supercell of 32 atoms with 54 k-points, and long waves in every direction from the elastic constants under that stress. It misses instabilities at other wavevectors, and any that has healed by that strain. Wavevectors are in the conventional cell's reciprocal vectors. Gaps are those on the k-mesh. There is no spin–orbit coupling, zero-point motion or temperature.", "known_errors": "Values of this sort haven't been checked against measurements. In a sample of cases, a finer k-mesh with less smearing moved most peaks by under 1%, but several metals' by up to 7%. Where a curve pauses, the mesh can also decide whether that pause counts as the first peak, and so change the value severalfold. Single points in a second code, our DFT code, on the same structures gave most peak stresses within 2%, and all over 1 GPa within 6%. Where PBEsol's peak was estimated in the same way as HSE06's, as a test, it missed that functional's own by 1% at the median, but by over 10% in a few cases. With free carriers the first slope is less certain than the peak. On the finer mesh with less smearing it rose by 6% with B in Si, though it didn't move with Si in AlN.", "doubts": ["Some of these results are doubtful; see the notes after them."], "peak_stress_GPa": {"r2SCAN": 12.4, "PBEsol": 12.0, "RPBE": 9.45, "HSE06": 12.9}, "agreement": "The methods span 3.45 GPa, or 30% of their mean size.", "strain_at_the_peak_percent": {"r2SCAN": 17.5, "PBEsol": 18.6, "RPBE": 17.5}, "how_the_path_ends": {"r2SCAN, PBEsol and RPBE": "The stress passes through a smooth peak."}, "earlier_instability": "Whether a distortion that the path forbids sets in earlier wasn't tested. In r²SCAN, in the pure host, no tested phonon or long wave is clearly unstable at a strain of 15.0%, where the stress is 98% of its highest.", "pure_host_peak_stress_on_the_same_k_points_GPa": {"r2SCAN": 14.6, "PBEsol": 13.6, "RPBE": 10.9}, "change_from_the_pure_host_percent": {"r2SCAN": -14.6, "PBEsol": -11.4, "RPBE": -13.3}, "agreement_on_the_change": "The methods agree on the sign. They span 3.2 percentage points, or 24% of their mean size.", "unstrained_crystal": {"space_group": "F-43m (216)", "conventional_cell_to_which_the_indices_refer_as_a_mean_over_the_supercell": {"r2SCAN": {"a_ang": 5.71}, "PBEsol": {"a_ang": 5.701}, "RPBE": {"a_ang": 5.855}}, "volume_that_the_guest_adds_good_to_about_1_r2SCAN_ang3": 5.6, "structure_r2SCAN": {"cell_ang": [[-4.038, -2.331, 6.593], [4.038, -2.331, 6.593], [0.0, 4.662, 6.593]], "atoms_ang": ["Ge 0.000 0.000 2.525", "Ge 0.000 2.342 3.289", "Ge 0.000 2.282 5.752", "Ge 2.029 -1.171 3.289", "Ge 1.976 -1.141 5.752", "Ge 2.029 1.171 6.601", "Ge 2.013 1.162 9.068", "Ge -2.029 -1.171 3.289", "Ge -1.976 -1.141 5.752", "Ge -2.029 1.171 6.601", "Ge -2.013 1.162 9.068", "Ge 0.000 -2.342 6.601", "Ge 0.000 -2.324 9.068", "Ge 0.000 0.000 9.890", "Ge 0.000 0.000 12.355", "As 0.000 0.000 0.000"]}}, "path_r2SCAN": {"columns": ["strain_percent", "stress_GPa", "energy_meV_per_atom", "volume_change_percent", "strain_along_x_percent", "strain_along_y_percent", "the_Ge–As_bond_that_stretches_most_ang", "gap_eV"], "rows": ["0.0 | -0.05 | 0.0 | 0.0 | 0.0 | 0.0 | 2.525 | 0.0", "1.0 | 0.93 | 0.6 | 0.5 | -0.2 | -0.2 | 2.538 | 0.0", "2.5 | 2.52 | 4.3 | 1.4 | -0.5 | -0.5 | 2.568 | 0.0", "5.0 | 5.0 | 18.0 | 3.0 | -1.0 | -1.0 | 2.623 | 0.0", "7.5 | 7.28 | 39.9 | 4.9 | -1.2 | -1.2 | 2.691 | 0.0", "10.0 | 9.27 | 69.4 | 6.7 | -1.5 | -1.5 | 2.77 | 0.0", "12.5 | 11.0 | 105.2 | 8.7 | -1.7 | -1.7 | 2.857 | 0.0", "15.0 | 11.9 | 145.5 | 10.8 | -1.8 | -1.8 | 2.97 | 0.0", "17.5 | 12.4 | 188.4 | 12.8 | -2.0 | -2.0 | 3.109 | 0.0", "20.0 | 12.4 | 231.7 | 14.8 | -2.2 | -2.2 | 3.282 | 0.0", "22.5 | 9.88 | 270.8 | 17.8 | -2.0 | -2.0 | 3.793 | 0.0"]}, "path_PBEsol_strain_percent_and_stress_GPa": "0.0 0.01; 1.0 0.85; 2.5 2.38; 5.0 4.82; 7.5 7.04; 10.0 8.97; 12.5 10.5; 15.0 11.5; 17.5 12.0; 18.6 12.0; 20.0 12.0; 22.5 10.6", "path_RPBE_strain_percent_and_stress_GPa": "0.0 -0.02; 1.0 0.78; 2.5 2.06; 5.0 4.11; 7.5 5.85; 10.0 7.51; 12.5 8.61; 15.0 9.18; 17.5 9.45; 18.8 9.35; 20.0 8.46", "at_the_highest_stress_r2SCAN": {"space_group": "R3m (160)", "stresses_xx_yy_zz_yz_xz_xy_GPa_tension_positive": [0.02, 0.02, 12.4, 0.0, 0.0, 0.0], "bonds_in_the_cell_with_their_lengths_unstrained_and_here_ang": ["1 Ge–As: 2.52 to 3.11", "3 Ge–Ge: 2.47 to 2.87", "1 Ge–Ge: 2.47 to 2.85", "3 Ge–Ge: 2.46 to 2.81", "6 Ge–Ge: 2.46 to 2.51", "9 Ge–Ge: 2.47 to 2.49", "3 Ge–Ge: 2.47 to 2.48", "3 Ge–Ge: 2.46 to 2.46", "3 Ge–As: 2.52 to 2.51"], "structure": {"cell_ang": [[-3.956, -2.284, 7.747], [3.956, -2.284, 7.747], [0.0, 4.568, 7.747]], "atoms_ang": ["Ge 0.000 0.000 3.096", "Ge 0.000 2.320 3.901", "Ge 0.000 2.271 6.713", "Ge 2.009 -1.160 3.901", "Ge 1.967 -1.135 6.713", "Ge 1.994 1.151 7.756", "Ge 1.968 1.136 10.630", "Ge -2.009 -1.160 3.901", "Ge -1.967 -1.135 6.713", "Ge -1.994 1.151 7.756", "Ge -1.968 1.136 10.630", "Ge 0.000 -2.303 7.756", "Ge 0.000 -2.272 10.630", "Ge 0.000 0.000 11.637", "Ge 0.000 0.000 14.484", "As 0.000 0.000 -0.013"]}}, "gaps_there_on_HSE06's_mesh_eV": {"HSE06": 0.0, "r2SCAN": 0.0}, "notes_on_the_results": {"doubts": ["HSE06's estimate is rough, since on its coarser k-mesh the same estimate of r²SCAN's own stress is 7% off."]}, "run_times": ["r²SCAN relaxation of the crystal, in VASP, 2 runs (2 atoms): 35 to 154 s each on 16 vCPUs (AMD EPYC).", "r²SCAN relaxations of the crystal with its guest, in VASP (16 atoms): 2,693 s on 32 vCPUs (AMD EPYC).", "r²SCAN relaxation of the crystal, in VASP (16 atoms): 15,252 s on 32 vCPUs (AMD EPYC).", "r²SCAN relaxations along the path, in VASP, 7 runs (16 atoms): 1,140 to 3,480 s each on 32 vCPUs (AMD EPYC).", "r²SCAN relaxations along the path, in VASP, 3 runs (2 atoms): 599 to 1,359 s each on 16 vCPUs (AMD EPYC).", "r²SCAN phonons and stiffness of the unstrained crystal, in VASP (32 atoms): 3,230 s on 32 vCPUs (AMD EPYC).", "r²SCAN phonons and stiffness of the strained crystal, in VASP (32 atoms): 3,542 s on 32 vCPUs (AMD EPYC).", "r²SCAN single point at the peak, and a trial of moments, in VASP (16 atoms): 1,011 s on 32 vCPUs (AMD EPYC).", "HSE06 single point at the peak, in VASP (16 atoms): 1,916 s on 32 vCPUs (AMD EPYC).", "r²SCAN single point at the peak, in VASP (16 atoms): 240 s on 32 vCPUs (AMD EPYC).", "PBEsol relaxation of the crystal, in VASP (16 atoms): 712 s on 32 vCPUs (AMD EPYC).", "PBEsol relaxations along the path, in VASP, 6 runs (16 atoms): 1,365 to 2,674 s each on 32 vCPUs (AMD EPYC, Intel Xeon).", "PBEsol relaxation of the crystal, in VASP (2 atoms): 47 s on 16 vCPUs (AMD EPYC).", "PBEsol relaxations along the path, in VASP (2 atoms): 246 s on 16 vCPUs (AMD EPYC).", "RPBE relaxation of the crystal, in VASP (16 atoms): 1,278 s on 32 vCPUs (Intel Xeon).", "RPBE relaxations along the path, in VASP, 4 runs (16 atoms): 1,551 to 2,105 s each on 32 vCPUs (AMD EPYC).", "RPBE relaxation of the crystal, in VASP (2 atoms): 286 s on 16 vCPUs (AMD EPYC).", "RPBE relaxations along the path, in VASP (2 atoms): 267 s on 16 vCPUs (Intel Xeon)."]}